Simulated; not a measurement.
{"material": "HfO2 with Si on 12.5% of the cation sites, as a (001) film at 0% biaxial strain", "wanted": "its permittivity, stiffness and piezoelectric constants", "method": "Plane-wave PAW r²SCAN+rVV10 relaxations, in a cell of 96 sites, from starts that the learned potential PET-MAD proposed.", "no_result": "No stress-free polar phase was found for this composition, so there was no plane from which to strain a film.", "run_times": ["one phase's search with PET-MAD, and its r²SCAN+rVV10 relaxations, 6 runs (96 atoms): 308 to 1,415 s each on 4 vCPUs (AMD EPYC)."]}